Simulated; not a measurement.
{"formula": "Li4Ca3Sn2N6", "space_group": "C2/m", "property": "orbital make-up of the electronic states", "method": {"name": "r²SCAN, with Löwdin's projections of the states", "program": "our DFT code", "known_error": "In our tests on 61 crystals, our DFT code and VASP agreed within 0.05 eV on a centre and 1 point on a share nine times in ten, but another choice of orbitals often changes a share by 10 to 60% of itself, and typically moves a centre by 0.1 eV, or by 0.3 for an early metal's d and 0.7 for a metal's p."}, "notes": ["Our DFT code projects the states on free atoms' orbitals, made orthogonal by Löwdin's method, and our own script averages over energy, so counts and shares are approximate.", "A shell's centre is the mean energy of the middle 80% of its filled states, over all its element's atoms, and its marks are the means around their 10% and 90% points. Its count includes its share of the bonds, so a formally empty shell has one too.", "What a shell has below the lowest energy that is counted, as in the 2s bands of N, O and F, is left out, so its count can be short.", "Energies are from the valence-band top, and states are counted down to −12 eV, or −17 for Sn 5s. A shell may have gaps between its marks, so its centre is a mean and needn't be a level. Weight in a distant band can pull a mark far out, and the centre too.", "The shares of the highest filled and the lowest empty state are means over any states that are degenerate with them. Those within 0.3 eV can differ, since a flatter band nearby can outweigh that state.", "The empty d shell of Ca is projected on for the shares, and not for the counts.", "The d shell of Ca is wide enough to take in part of the neighbours' states, so its weight in the filled states can be too high.", "These states are calculated without spin–orbit coupling, which would split Sn 5p.", "The remaining notes are on the crystal's structure and ground state.", "The gap in r²SCAN is typically 20 to 30% too narrow, by our tests."], "caution": "Some of these results are doubtful; see the notes after them.", "structure": {"cell": {"a": 5.894, "b": 11.01, "c": 6.255, "beta": 94.18}, "sites": [["Li", "8j", 0.1348, 0.3079, 0.8805], ["Ca", "2a", 0, 0, 0], ["Ca", "4h", 0, 0.165, 0.5], ["Sn", "4i", 0.3956, 0, 0.6963], ["N", "4i", 0.2532, 0, 0.3552], ["N", "8j", 0.2225, 0.3417, 0.1934]], "relaxed_in": "r²SCAN", "starting_structure": "a guess, made by putting other elements into a known structure and scaling its cell"}, "values": {"filled_shells": {"Sn 5s": {"electrons_per_atom": 1.0, "centre_eV": -8.2, "lower_mark_eV": -14.7, "upper_mark_eV": -5.3}, "Sn 5p": {"electrons_per_atom": 1.3, "centre_eV": -3.08, "lower_mark_eV": -4.0, "upper_mark_eV": -1.9}, "N 2p": {"electrons_per_atom": 4.6, "centre_eV": -1.64, "lower_mark_eV": -4.1, "upper_mark_eV": -0.5}}, "shares_within_0.3_eV_of_the_valence_band_top_percent": {"N 2p": 93, "Ca 3d": 3, "the rest": 4}, "shares_within_0.3_eV_of_the_conduction_band_bottom_percent": {"N 2p": 21, "Sn 5s": 7, "Ca 3d": 4, "Sn 5p": 1, "the rest": 67}, "shares_of_the_highest_filled_state_percent": {"N 2p": 95, "Sn 5p": 1, "the rest": 3}, "shares_of_the_lowest_empty_state_percent": {"N 2p": 15, "Sn 5s": 7, "Ca 3d": 3, "Sn 5p": 1, "the rest": 74}}, "ground_state": {"method": "r²SCAN", "program": "our DFT code", "energy_above_hull_meV_per_atom": 23, "magnetic_order": "none"}, "notes_on_the_results": {"notes": ["The rest of the states lies in shells that aren't named, such as most elements' outer s, or in no orbital, as between the atoms. At the conduction-band bottom it is so large that the named shells are a poor description. Most metals' empty p shells aren't projected on, so their neighbours' counts and shares take in part of that weight."]}, "run_times": {"this_property": ["Our DFT code, r²SCAN single point with density of states, 2 runs (15 atoms, 100 k-points, 1,089-point k-mesh for the density of states): 28 to 39 s each on 16 vCPUs (Intel Xeon).", "Of these, the runs added for the analysis of the shells (methods run: r²SCAN) used 7.5 vCPU-minutes.", "Of these, the runs added for the analysis of the band edges (methods run: r²SCAN) used 10 vCPU-minutes.", "A calculation may also rest on runs that weren't added for it."]}}